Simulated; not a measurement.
{"property": "nucleation of a metal on a surface: a small cluster, flat against heaped", "metal": "Ni", "atoms": 6, "substrate": "hydroxylated α-Al₂O₃(0001), with 15.3 bridging OH per nm²", "series": ["Ni clusters on hydroxylated α-Al₂O₃(0001), with 15.3 bridging OH per nm², by the number of atoms", "Clusters of 6 atoms on hydroxylated α-Al₂O₃(0001), with 15.3 bridging OH per nm², by the metal", "Clusters of 6 Ni atoms, by the substrate"], "slab": "The slab was cut from the bulk crystal, with 4 Al–O₃–Al layers, of which the lowest is held. Each outer Al was replaced by three H. Its back is bare and relaxed. Its cell has 154 atoms.", "method": "Plane-wave PAW DFT, with a dipole correction, a 2×2 k-mesh and 0.03 eV of Gaussian smearing, from which the energies are extrapolated to none. r²SCAN+rVV10 (cutoff 570 eV) chose the structures. PBEsol (510 eV) and rev-vdW-DF2 (510 eV) relaxed those again wherever they give a value, with no wider search. All are on r²SCAN+rVV10's lattice. HSE06+D3(BJ) (510 eV) gives single points on r²SCAN+rVV10's structures. In the DFT code each final energy had a search for lower electronic states with collinear spins, which doesn't try every magnetic order. There is no spin–orbit, zero-point or thermal term, and no vibrations were calculated. The free atom is in each method's lowest state, which needn't be the real atom's.", "search": "The learned potentials PET-MAD-S v1.6.0 and PET-OMat-S v1.0.0 (with D3) and a third one relaxed 638 random, grown and altered starts, some of them as deep as the lone adatom, and any that split or came within 4.3 Å of its periodic image was dropped. r²SCAN+rVV10 at 450 eV on a 1×1 k-mesh shifted off Γ began to relax 28 of their low structures, and went on with 8, of which 4 had the full settings. A potential also chose some of the relaxations' steps, but every structure here ends on DFT's own forces (at most 0.06 eV/Å, or 0.08 in the other relaxed methods). PBEsol's values for the lone adatom are from another structure, which another search had chosen, and which is 0.14 eV lower in that method. rev-vdW-DF2's values for the lone adatom are from another structure, which another search had chosen, and which is 0.21 eV lower in that method. The lone adatom was relaxed from a structure that another search had found.", "definitions": "A cluster is heaped if an atom sits on top of others, or stands over 1.2 Å above one and clearly further from the slab, so an upright one counts. Any other is called flat, and can be tilted, puckered or even three-dimensional. Either may be a saddle. One under which a bond of the slab has parted counts apart, as reacted. Reactions, alloying and defects weren't searched for. But for their difference, the energies are of the lower of flat and heaped, and a positive binding is a gain.", "known_errors": "This method missed our own marks against measurements. In r²SCAN+rVV10, dimers' binding on metals had a median error of 47% (0.09 eV; always guessing the measured median gives 34%), too strong in 6 of 14, with the right sign in 10 of 11 changes over 0.1 eV. Lone atoms' binding, nearly all on metals, had a median error of 26% (0.53 eV; always guessing the measured median gives 15%), too strong in 21 of 26, with the right sign in 48 of 62 changes over 0.1 eV. Whether the flat cluster of six is the lower gave the observed wetting in 50 of 59 pairs, and wrongly said 'wets' in 9 and 'does not wet' in 0, while guessing that metals alone are wetted gets 50. No nitride, silica or passivated face was among these. A search of twice the effort from another seed, on 25 random pairs of this sort, ended over 0.1 eV lower for 8 of 129 structures and as much higher for 1 (by at most 1.2 eV, or 11% of that one's binding against free atoms). It found 6 forms that the first hadn't, and missed 3. With a denser mesh (and a metal one layer thicker) or a wider sheet, the binding per atom of 12 clusters of four against free atoms moved by at most 0.09 eV (2%). Heaped less flat moved by at most 0.11 eV (10% of its mean size), but for one case whose new search missed the lowest heap, by 2.0 eV.", "doubts": ["Some of these results are doubtful; see the notes after them."], "note": "Its flat form's atoms differ in height by 1.0 Å, so that form isn't a level layer.", "energies_eV": {"heaped less flat, for the whole cluster (positive if flat is lower)": {"r²SCAN+rVV10": 0.03, "HSE06+D3(BJ)": 0.62}, "binding per atom, against lone adatoms": {"r²SCAN+rVV10": 1.48, "PBEsol": 1.81, "rev-vdW-DF2": 1.58, "HSE06+D3(BJ)": 1.16}, "binding of the last atom, against a lone adatom": {"r²SCAN+rVV10": 1.94, "PBEsol": 2.55, "rev-vdW-DF2": 2.17}, "energy per atom over the bulk metal": {"r²SCAN+rVV10": 2.05, "PBEsol": 2.16, "rev-vdW-DF2": 1.98}, "binding per atom, against free atoms": {"r²SCAN+rVV10": 2.8, "PBEsol": 3.3, "rev-vdW-DF2": 2.89, "HSE06+D3(BJ)": 2.26}, "binding against two clusters, of 4 and 2 atoms": {"r²SCAN+rVV10": 2.48, "PBEsol": 2.88, "rev-vdW-DF2": 2.48, "HSE06+D3(BJ)": 2.62}, "binding against two clusters, of 3 and 3 atoms": {"r²SCAN+rVV10": 3.52, "PBEsol": 3.4, "rev-vdW-DF2": 2.97}}, "agreement_on_the_sign": {"heaped less flat, for the whole cluster (positive if flat is lower)": "too close to tell, as a value is within 0.05 eV of zero", "binding per atom, against lone adatoms": "all 4 methods agree"}, "changes_of_form": ["In PBEsol the flat cluster became heaped.", "In rev-vdW-DF2 the flat cluster became heaped."], "structures_in_r²SCAN+rVV10": {"surface_cell_ang": [[12.58, 0.0], [-6.29, 10.89]], "flat": {"shape": "three-dimensional", "raised_atoms": 0, "distances_between_neighbours_ang": [2.24, 2.24, 2.28, 2.28, 2.3, 2.3, 2.32, 2.33, 2.33], "each_atom's_nearest_in_the_slab_ang": ["H 2.31, H 2.57", "H 2.43, H 2.68", "H 2.40", "O 2.01", "O 2.00", "O 1.99"], "heights_over_the_clean_slab's_highest_atom_but_H_ang": [2.99, 2.95, 3.01, 1.96, 1.96, 1.97], "largest_move_of_a_slab_atom_but_H_ang": 0.12, "bader_charge_e": 0.06, "atoms'_Hirshfeld_moments_muB": [1.0, 1.0, 1.0, 1.0, 1.0, 1.0], "moment_of_the_cell_muB": 6.0, "highest_filled_and_lowest_empty_level_on_the_mesh_from_the_vacuum_eV": [-4.05, -3.55], "binding_within_the_cluster_lifted_off_and_frozen_eV": 12.96, "binding_of_that_frozen_cluster_to_the_slab_eV": 3.84, "distance_to_its_periodic_image_ang": 8.8, "atoms_from_its_middle_ang": ["Ni -0.41 -1.26 0.51", "Ni -0.85 1.03 0.48", "Ni 1.31 0.26 0.54", "Ni 0.78 2.20 -0.51", "Ni 1.52 -1.76 -0.51", "Ni -2.35 -0.47 -0.50"], "nearest_slab_atoms_ang": ["O -2.48 -0.41 -2.48", "O 1.99 -1.96 -2.44", "O 1.09 2.68 -2.44", "H -1.72 0.21 -2.62", "H -0.51 -2.14 -1.62", "H 0.37 -0.09 -1.64", "H -1.31 2.16 -1.63", "H 2.74 -1.33 -2.53", "H 1.85 3.30 -2.48", "H -3.85 1.39 -1.61", "H -0.42 4.45 -1.61", "H 3.03 0.77 -1.61", "H -4.99 -0.56 -1.61", "O -0.60 -2.42 -2.56", "O 0.27 0.04 -2.60", "O -1.50 2.25 -2.58", "H -2.89 -3.32 -1.63", "Al 1.45 1.14 -3.41", "Al -2.14 -1.98 -3.41", "H 1.56 -4.90 -1.64", "O 2.98 0.67 -2.57", "Al 0.53 -1.45 -3.73", "O -4.17 1.58 -2.50", "O -3.27 -3.07 -2.48"]}, "heaped": {"shape": "three-dimensional", "raised_atoms": 2, "distances_between_neighbours_ang": [2.24, 2.26, 2.29, 2.3, 2.32, 2.33, 2.33, 2.33, 2.33, 2.34, 2.35, 2.35], "each_atom's_nearest_in_the_slab_ang": ["H 3.59", "O 2.00, H 2.11", "H 3.85", "O 2.03, H 2.28", "O 2.04, H 2.26", "H 2.18"], "heights_over_the_clean_slab's_highest_atom_but_H_ang": [3.94, 2.0, 3.95, 2.01, 2.03, 2.96], "largest_move_of_a_slab_atom_but_H_ang": 0.21, "bader_charge_e": 0.05, "atoms'_Hirshfeld_moments_muB": [1.1, 0.8, 1.1, 1.0, 0.9, 1.0], "moment_of_the_cell_muB": 6.0, "highest_filled_and_lowest_empty_level_on_the_mesh_from_the_vacuum_eV": [-3.85, -3.2], "binding_within_the_cluster_lifted_off_and_frozen_eV": 14.07, "binding_of_that_frozen_cluster_to_the_slab_eV": 2.7, "distance_to_its_periodic_image_ang": 8.9, "atoms_from_its_middle_ang": ["Ni -0.45 -1.21 1.13", "Ni 0.55 -0.62 -0.81", "Ni 1.26 0.33 1.14", "Ni 1.20 1.62 -0.81", "Ni -1.76 -1.01 -0.79", "Ni -0.80 0.89 0.15"], "nearest_slab_atoms_ang": ["O 1.13 -0.88 -2.71", "O 1.72 1.83 -2.76", "O -1.88 -1.27 -2.81", "H 1.83 -1.43 -2.28", "H -0.75 1.41 -1.97", "H -1.20 -0.57 -2.93", "H -3.20 0.55 -1.95", "H 0.13 3.56 -1.95", "H 2.47 2.47 -2.80", "H 0.15 -2.93 -1.96", "H -4.34 -1.43 -1.96", "O -0.85 1.33 -2.96", "O -3.54 0.72 -2.85", "O 0.03 3.81 -2.87", "H 3.77 0.02 -1.94", "Al 2.12 0.30 -3.72", "O 0.05 -3.25 -2.87"]}}, "states_in_HSE06+D3(BJ)": {"flat": {"moment_of_the_cell_muB": 6.0, "highest_filled_and_lowest_empty_level_on_the_mesh_from_the_vacuum_eV": [-4.34, -2.56]}, "heaped": {"moment_of_the_cell_muB": 6.0, "highest_filled_and_lowest_empty_level_on_the_mesh_from_the_vacuum_eV": [-4.06, -2.65]}, "clean slab": {"band_edges_from_the_vacuum_on_a_3x3_mesh_through_Gamma_eV": [-6.32, -0.63]}, "D3's_part_of_heaped_less_flat_which_can_jump_with_coordination_eV": 0.29}, "lone_adatom": {"binding_against_the_free_atom_eV": {"r²SCAN+rVV10": 1.32, "PBEsol": 1.49, "rev-vdW-DF2": 1.31, "HSE06+D3(BJ)": 1.1}, "in_r²SCAN+rVV10": {"each_atom's_nearest_in_the_slab_ang": ["H 2.01, O 2.07, O 2.12"], "heights_over_the_clean_slab's_highest_atom_but_H_ang": [1.65], "largest_move_of_a_slab_atom_but_H_ang": 0.16, "bader_charge_e": 0.04, "atoms'_Hirshfeld_moments_muB": [1.8], "moment_of_the_cell_muB": 2.0, "highest_filled_and_lowest_empty_level_on_the_mesh_from_the_vacuum_eV": [-3.5, -1.85]}}, "free_atom's_unpaired_electrons": {"r²SCAN+rVV10": 2.0, "PBEsol": 2.0, "rev-vdW-DF2": 2.0, "HSE06+D3(BJ)": 2.0}, "bulk_metal_cohesive_energy_eV": {"r²SCAN+rVV10": 4.85, "PBEsol": 5.46, "rev-vdW-DF2": 4.88}, "clean_slab_in_r²SCAN+rVV10": {"band_edges_from_the_vacuum_on_a_3x3_mesh_through_Gamma_eV": [-5.57, -0.57]}, "other_runs": "Those of the lone adatom, the clean slab and the other references are in this pair's record of two atoms, and each smaller cluster's in its own.", "notes_on_the_results": {"doubts": ["Under the lone adatom, a slab atom over 4.5 Å away moved by 1.6 Å, so its energy may include a change of the surface itself.", "Under the flat cluster of 5, a slab atom over 4.5 Å away moved by 0.9 Å, so its energy may include a change of the surface itself.", "The lone adatom is only metastable. A separate search found one that stretches or opens a bond of the surface, and is more strongly bound by 1.22 eV in r²SCAN+rVV10 (48% of its binding), 0.75 eV in PBEsol (34% of its binding) and 0.66 eV in rev-vdW-DF2 (34% of its binding).", "The program questioned the state or energy of the heaped cluster in PBEsol (unconfirmed_state), the heaped cluster in rev-vdW-DF2 (unconfirmed_state) and the free atom in rev-vdW-DF2 (unconfirmed_state)."]}, "run_times": ["relaxations with a learned potential, and not DFT, 5 runs (160 atoms): 1 to 31 s each on one shared H100.", "search for a cluster's structures on the learned potential PET-MAD-S v1.6.0 (160 atoms): 1,225 s on 8 vCPUs (AMD EPYC).", "search for a cluster's structures on the learned potential PET-OMat-S v1.0.0 (160 atoms): 2,482 s on 8 vCPUs (AMD EPYC).", "r²SCAN+rVV10 points of a first look at a cluster, in the DFT code, 7 runs (160 atoms): 184 to 980 s each on 8 vCPUs (AMD EPYC, Intel Xeon).", "r²SCAN+rVV10 points of a first look at a cluster (first steps chosen on PET-MAD-S v1.6.0, corrected to them), in the DFT code, 6 runs (160 atoms): 194 to 667 s each on 8 vCPUs (AMD EPYC, AMD EPYC 9755, Intel Xeon).", "r²SCAN+rVV10 points of a first look at a cluster (first steps chosen on PET-OMat-S v1.0.0, corrected to them), in the DFT code, 7 runs (160 atoms): 173 to 736 s each on 8 vCPUs (AMD EPYC, AMD EPYC 9755, Intel Xeon).", "r²SCAN+rVV10 points that relax a cluster, in the DFT code, 3 runs (160 atoms): 138 to 279 s each on 8 vCPUs (AMD EPYC, AMD EPYC 9755).", "r²SCAN+rVV10 points that relax a cluster (first steps chosen on PET-OMat-S v1.0.0, corrected to them), in the DFT code (160 atoms): 956 s on 8 vCPUs (Intel Xeon).", "r²SCAN+rVV10 points that relax a cluster (first steps chosen on PET-MAD-S v1.6.0, corrected to them), in the DFT code, 3 runs (160 atoms): 228 to 512 s each on 8 vCPUs (AMD EPYC, AMD EPYC 9755).", "r²SCAN+rVV10 points that relax a cluster, with the search for lower states, in the DFT code, 2 runs (160 atoms): 1,636 to 3,025 s each on 16 vCPUs (AMD EPYC, Intel Xeon 6975P-C).", "r²SCAN+rVV10 points that relax a cluster, with the search for lower states (first steps chosen on PET-MAD-S v1.6.0, corrected to them), in the DFT code, 2 runs (160 atoms): 2,695 to 5,176 s each on 16 vCPUs (Intel Xeon).", "search for a cluster's structures at the lone adatom's depth, on the learned potential PET-MAD-S v1.6.0 (160 atoms): 601 s on 16 vCPUs (AMD EPYC).", "search for a cluster's structures at the lone adatom's depth, on the learned potential PET-OMat-S v1.0.0 (160 atoms): 614 s on 16 vCPUs (AMD EPYC).", "r²SCAN+rVV10 points of a first look at a cluster (first steps chosen on PET-MAD-S v1.6.0, corrected to them), in the DFT code, 4 runs (160 atoms): 22 to 39 s each on one H100.", "r²SCAN+rVV10 points of a first look at a cluster (first steps chosen on PET-OMat-S v1.0.0, corrected to them), in the DFT code, 4 runs (160 atoms): 24 to 51 s each on one H100.", "r²SCAN+rVV10 points that relax a cluster (first steps chosen on PET-OMat-S v1.0.0, corrected to them), in the DFT code (160 atoms): 140 s on one H100.", "PBEsol points that relax a cluster, with the search for lower states, in the DFT code (160 atoms): 1,082 s on 16 vCPUs (Intel Xeon 6975P-C).", "rev-vdW-DF2 points that relax a cluster, with the search for lower states, in the DFT code (160 atoms): 1,022 s on 16 vCPUs (AMD EPYC).", "HSE06+D3(BJ) single point of a cluster on its slab, with the search for lower states, in the DFT code, 2 runs (160 atoms): 6,201 to 11,471 s each on 32 vCPUs (AMD EPYC, AMD EPYC 9755).", "r²SCAN+rVV10 single points of a cluster lifted off its slab, with the search for lower states, in the DFT code, 2 runs (6 atoms): 736 to 801 s each on 8 vCPUs (AMD EPYC 9755, Intel Xeon).", "PBEsol points that relax a cluster, with the search for lower states (first steps chosen on PET-MAD-S v1.6.0, corrected to them), in the DFT code (160 atoms): 1,008 s on 16 vCPUs (Intel Xeon).", "rev-vdW-DF2 points that relax a cluster, with the search for lower states (first steps chosen on PET-MAD-S v1.6.0, corrected to them), in the DFT code (160 atoms): 1,262 s on 16 vCPUs (Intel Xeon 6975P-C)."]}